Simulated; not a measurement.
{"series": "Pairs of Mg on a site of Al with a defect on a site of O in α-Al2O3, at the charge +1", "what_changes": "the partner", "about": "These values are gathered from the members' own records, and the series may have further members that aren't given here. A pair of members is compared in the methods that have both. The methods disagree on it if two put it in opposite orders, each by more than any stated margin, and it's otherwise too close to tell if one is within that margin. Signs are counted likewise. A percentage is null where the mean size is within the margin. Agreement between methods doesn't show that they're right.", "quantities": [{"quantity": "the relaxation volume with the Fermi level tied to the conduction band's edge, in Å³", "methods_and_checks": ["Plane-wave PAW DFT, from supercells' stresses, with each method on its own lattice. Against measurements, and as a share of their mean size, HSE06 missed the volumes of 12 dopants in Si, Ge, GaAs and diamond by 20% on average, the pressure shifts of 16 levels in Si, Ge, GaAs and InP by 19%, and the traceless dipoles of 6 defects in Si and diamond by 26%, with every clear sign right. Most of those levels' shifts are largely the band's own. No other host was checked, and so no oxide or nitride."], "members": [{"member": "C on a site of O", "HSE06": 16.7, "DD-r²SCAN": 16.1, "r²SCAN": 16.5}, {"member": "F on a site of O", "HSE06": 14.2, "DD-r²SCAN": 14.0, "HSEsol": 13.6}, {"member": "N on a site of O", "HSE06": 16.8, "DD-r²SCAN": 16.3, "r²SCAN": 16.5}, {"member": "a vacancy of O", "HSE06": 13.8, "DD-r²SCAN": 13.4, "r²SCAN": 13.6}], "agreement": {"margin": 0.7, "all methods": {"on_each_member's_sign": {"agree": 4, "disagree": 0}, "on_each_pair's_order": {"agree": 4, "disagree": 0, "too_close_to_tell": 2}}, "DD-r²SCAN against HSE06": {"on_each_member's_sign": {"agree": 4, "disagree": 0}, "on_each_pair's_order": {"agree": 4, "disagree": 0, "too_close_to_tell": 2}, "mean_difference": -0.425, "mean_absolute_difference_as_percent_of_the_mean_size": 2.8, "mean_absolute_difference_in_changes_between_members_as_percent_of_their_mean_size": 11.3}, "r²SCAN against HSE06": {"on_each_member's_sign": {"agree": 3, "disagree": 0}, "on_each_pair's_order": {"agree": 2, "disagree": 0, "too_close_to_tell": 1}, "mean_difference": -0.233, "mean_absolute_difference_as_percent_of_the_mean_size": 1.5, "mean_absolute_difference_in_changes_between_members_as_percent_of_their_mean_size": 3.3}}}]}